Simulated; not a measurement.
{"material": "amorphous Si₄₅Mg₄₄Ta₆La₅ oxide", "family": "silicate, aluminate and oxynitride glasses", "design": {"Al": 0, "Mg": 44, "Sr": 0, "La": 5, "Y": 0, "Sc": 0, "Ta": 6, "Ti": 0, "nitrogen": 0}, "nominal_atomic_percent": {"Si": 17.54, "Mg": 17.15, "Ta": 2.34, "La": 1.95, "O": 61.01}, "method": "One small cell of this glass, which a learned potential quenched from the melt. r²SCAN in the DFT code relaxed the atoms without spin, in a cell whose volume the potential had set, and HSE06 was run on the result. A gap lies between a cell's highest filled and lowest empty levels at Γ, so tail and defect states count. The formation energy is from the elements' crystals and O₂ and N₂ molecules, with no correction. The quench is many orders of magnitude faster than any real melt's, and the glass has no hydrogen or pores, so a deposited film may be denser or lighter. This composition may crystallise or unmix when it is really melted.", "check_against_measurements": "None of these values has been checked against measurements.", "atoms_in_the_cell": {"La": 2, "Mg": 14, "O": 50, "Si": 14, "Ta": 2}, "shows_crystalline_order": false, "formation_energy_ev_per_atom": -2.991, "r2scan_gap_ev": 4.161, "hse06_gap_ev": 5.305, "relaxation": {"converged": true, "steps": 7, "energy_change_ev": -0.129, "largest_force_left_ev_per_angstrom": 0.026}, "structure_from_the_learned_potential": {"cubic_cell_side_angstrom": 10.221, "positions_angstrom": {"La": [[3.387, 9.545, 3.149], [7.95, 9.897, 3.0]], "Mg": [[8.041, 6.07, 4.057], [0.411, 7.248, 8.285], [8.226, 7.64, 0.213], [3.653, 2.945, 3.516], [1.038, 4.801, 2.992], [3.179, 4.53, 0.677], [3.884, 7.406, 10.098], [5.328, 5.327, 5.463], [4.106, 2.915, 8.127], [0.495, 10.069, 7.207], [7.639, 0.24, 9.901], [8.352, 3.506, 9.523], [8.228, 8.426, 6.451], [3.08, 8.328, 6.732]], "O": [[8.829, 0.059, 6.593], [4.98, 4.472, 7.345], [8.025, 1.673, 8.68], [7.691, 2.405, 3.598], [8.727, 7.022, 7.74], [9.14, 4.635, 3.048], [5.939, 8.963, 3.348], [2.499, 3.732, 9.193], [7.751, 2.541, 6.215], [9.904, 6.691, 0.062], [7.621, 5.437, 5.943], [6.347, 9.28, 6.912], [9.594, 2.195, 1.999], [0.02, 1.98, 7.297], [4.333, 1.285, 2.249], [1.775, 3.225, 1.828], [1.135, 0.822, 0.672], [2.49, 2.591, 6.951], [5.069, 2.283, 9.685], [6.88, 0.882, 1.324], [1.86, 5.878, 1.561], [1.217, 8.938, 3.973], [7.44, 3.49, 1.171], [4.529, 7.608, 1.747], [4.593, 3.825, 1.908], [2.085, 6.934, 9.399], [9.083, 9.536, 0.801], [9.021, 7.88, 4.665], [0.955, 6.302, 4.574], [4.606, 1.205, 6.756], [7.375, 7.414, 1.927], [1.412, 5.035, 6.834], [5.902, 6.877, 7.7], [9.414, 4.436, 7.918], [7.186, 4.994, 8.672], [5.48, 3.373, 4.763], [3.41, 6.489, 5.816], [0.796, 8.088, 6.477], [0.361, 9.257, 8.955], [4.27, 9.23, 5.376], [4.26, 8.624, 8.541], [0.096, 3.081, 9.881], [6.364, 0.794, 4.923], [4.715, 5.639, 9.781], [2.316, 10.21, 6.853], [2.493, 4.367, 4.368], [6.036, 6.316, 3.82], [1.337, 8.509, 1.112], [2.985, 1.371, 4.581], [6.888, 8.726, 9.386]], "Si": [[8.643, 1.57, 7.183], [5.81, 8.408, 8.235], [8.254, 5.491, 7.424], [8.455, 3.295, 2.444], [5.582, 5.44, 8.458], [2.179, 5.518, 5.46], [6.738, 2.42, 4.94], [0.462, 7.862, 4.872], [1.199, 6.932, 0.557], [5.382, 10.212, 5.95], [0.427, 9.619, 0.292], [5.894, 7.469, 2.658], [0.696, 2.368, 1.014], [2.994, 1.254, 6.172]], "Ta": [[1.051, 3.545, 8.021], [5.552, 2.33, 1.21]]}}, "structure_relaxed_by_dft": {"cubic_cell_side_angstrom": 10.221, "positions_angstrom": {"La": [[3.397, 9.558, 3.143], [7.915, 9.919, 2.981]], "Mg": [[8.038, 6.088, 4.042], [0.392, 7.278, 8.298], [8.222, 7.618, 0.274], [3.679, 2.96, 3.54], [1.049, 4.798, 2.976], [3.176, 4.512, 0.706], [3.896, 7.396, 10.111], [5.338, 5.33, 5.466], [4.116, 2.919, 8.123], [0.511, 10.062, 7.212], [7.623, 0.217, 9.907], [8.328, 3.5, 9.519], [8.225, 8.424, 6.448], [3.063, 8.319, 6.723]], "O": [[8.845, 0.044, 6.611], [4.974, 4.465, 7.325], [8.022, 1.662, 8.68], [7.654, 2.451, 3.584], [8.741, 7.001, 7.698], [9.141, 4.654, 3.02], [5.936, 8.966, 3.386], [2.49, 3.747, 9.182], [7.762, 2.516, 6.215], [9.906, 6.708, 0.053], [7.635, 5.396, 5.926], [6.36, 9.3, 6.93], [9.593, 2.211, 2.009], [0.036, 1.956, 7.3], [4.334, 1.273, 2.213], [1.775, 3.237, 1.788], [1.106, 0.832, 0.668], [2.49, 2.589, 6.967], [5.08, 2.328, 9.702], [6.864, 0.854, 1.326], [1.877, 5.898, 1.559], [1.234, 8.928, 4.007], [7.442, 3.489, 1.158], [4.557, 7.615, 1.757], [4.606, 3.832, 1.924], [2.081, 6.943, 9.389], [9.08, 9.512, 0.802], [9.02, 7.873, 4.683], [0.939, 6.297, 4.571], [4.597, 1.203, 6.769], [7.398, 7.44, 1.998], [1.419, 5.028, 6.829], [5.884, 6.87, 7.629], [9.418, 4.431, 7.931], [7.18, 5.003, 8.657], [5.48, 3.377, 4.782], [3.394, 6.487, 5.805], [0.808, 8.081, 6.49], [0.356, 9.27, 8.958], [4.279, 9.221, 5.388], [4.265, 8.615, 8.542], [0.083, 3.086, 9.866], [6.359, 0.799, 4.929], [4.727, 5.646, 9.76], [2.317, 10.205, 6.827], [2.483, 4.354, 4.369], [6.024, 6.326, 3.845], [1.351, 8.512, 1.107], [3.003, 1.393, 4.584], [6.89, 8.666, 9.384]], "Si": [[8.652, 1.556, 7.191], [5.808, 8.389, 8.221], [8.258, 5.474, 7.406], [8.453, 3.313, 2.432], [5.576, 5.445, 8.428], [2.17, 5.515, 5.441], [6.737, 2.427, 4.949], [0.458, 7.861, 4.89], [1.206, 6.93, 0.543], [5.378, 10.215, 5.955], [0.421, 9.617, 0.301], [5.897, 7.474, 2.69], [0.676, 2.377, 1.004], [2.993, 1.257, 6.17]], "Ta": [[1.061, 3.547, 8.005], [5.541, 2.34, 1.226]]}}, "run_times": ["a learned potential's quench at 7 K/ps in LAMMPS, 4 melts to a run, 4 runs (400 to 403 atoms): 3,903 to 4,149 s each on 4 vCPUs (AMD EPYC).", "a learned potential's quench of 6 small cells in LAMMPS (82 atoms): 211 s on 4 vCPUs (AMD EPYC).", "r²SCAN relaxation, 6 runs (79 to 82 atoms): 34 to 88 s each on 16 vCPUs (Intel Xeon).", "r²SCAN single point, 6 runs (79 to 82 atoms): 7 to 18 s each on 16 vCPUs (Intel Xeon).", "HSE06 single point, 6 runs (79 to 82 atoms): 14 to 26 s each on 16 vCPUs (AMD EPYC, Intel Xeon)."]}